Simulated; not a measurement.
{"series": "Pairs of B on a site of Si with a defect on a site of Si in 3C-SiC, at the charge 0", "what_changes": "the partner", "about": "These values are gathered from the members' own records, and the series may have further members that aren't given here. A pair of members is compared in the methods that have both. The methods disagree on it if two put it in opposite orders, each by more than any stated margin, and it's otherwise too close to tell if one is within that margin. Signs are counted likewise. A percentage is null where the mean size is within the margin. Agreement between methods doesn't show that they're right.", "quantities": [{"quantity": "the relaxation volume, in Å³", "methods_and_checks": ["Plane-wave PAW DFT, from supercells' stresses, with each method on its own lattice. Against measurements, and as a share of their mean size, HSE06 missed the volumes of 12 dopants in Si, Ge, GaAs and diamond by 20% on average, the pressure shifts of 16 levels in Si, Ge, GaAs and InP by 19%, and the traceless dipoles of 6 defects in Si and diamond by 26%, with every clear sign right. Most of those levels' shifts are largely the band's own. No other host was checked, and so no oxide or nitride."], "members": [{"member": "Al on a site of Si", "HSE06": -1.3, "DD-r²SCAN": -1.1, "r²SCAN": -1.6}, {"member": "B on a site of Si", "HSE06": -9.8, "DD-r²SCAN": -9.5, "r²SCAN": -9.8}, {"member": "C on a site of Si", "HSE06": -13.6, "DD-r²SCAN": -13.2, "r²SCAN": -13.4}, {"member": "P on a site of Si", "HSE06": -9.1, "DD-r²SCAN": -8.9, "r²SCAN": -8.9}], "agreement": {"margin": 0.7, "all methods": {"on_each_member's_sign": {"agree": 4, "disagree": 0}, "on_each_pair's_order": {"agree": 5, "disagree": 0, "too_close_to_tell": 1}}, "DD-r²SCAN against HSE06": {"on_each_member's_sign": {"agree": 4, "disagree": 0}, "on_each_pair's_order": {"agree": 5, "disagree": 0, "too_close_to_tell": 1}, "mean_difference": 0.275, "mean_absolute_difference_as_percent_of_the_mean_size": 3.3, "mean_absolute_difference_in_changes_between_members_as_percent_of_their_mean_size": 1.9}, "r²SCAN against HSE06": {"on_each_member's_sign": {"agree": 4, "disagree": 0}, "on_each_pair's_order": {"agree": 5, "disagree": 0, "too_close_to_tell": 1}, "mean_difference": 0.025, "mean_absolute_difference_as_percent_of_the_mean_size": 2.1, "mean_absolute_difference_in_changes_between_members_as_percent_of_their_mean_size": 4.5}}}]}